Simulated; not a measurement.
{"subject": "Diffusion of O along the Σ9 (114)[1-10] symmetric tilt boundary of Rh (fcc)", "series": ["Solutes and the host's own atoms diffusing along the Σ9 (114)[1-10] symmetric tilt boundary of Rh (fcc), in which the moving element changes", "Diffusion of O along grain boundaries of Rh (fcc), in which the boundary changes", "Diffusion of O along the Σ9 (114)[1-10] symmetric tilt boundary of metals, in which the host changes"], "method": "Plane-wave PAW r²SCAN, at a cutoff of 540 eV, with no spin–orbit coupling, zero-point energy, tunnelling or entropy. The periodic cell has 216 sites and one defect, 10.7 Å from its images. Its size is fixed, as are the atoms at its second boundary, 12.3 Å away. The perfect crystal's cell has 108 sites, and meshes that are about as dense. A learned potential proposed the defect's forms and the hops between them, some of several atoms at once, within about 4.5 Å of the boundary. An optimiser of ours then relaxed on r²SCAN's forces the forms that might be lowest, and the forms and saddles of the lowest routes, aiming at 0.03 eV/Å, on 4 k-points and with a Gaussian smearing of 0.25 eV. Those runs had no spin. Hops in which atoms pass from site to site in a ring round the cell were left out. Each relaxed hop was traced from end to end, in steps that move no atom by more than about 1 Å, so a short one may have no points but its ends and its top. No frequencies were calculated. Each energy is a single point on 20 k-points, with a search for lower electronic states, extrapolated from a smearing of 0.15 eV. There the program solves a few k-points and interpolates to the rest, and the search's trials take a coarser mesh. The other methods are such single points on r²SCAN's deciding structures, on 20 k-points, scaled to their own volume of Rh: PBEsol (510 eV, lengths × 0.9943) and RPBE (510 eV, lengths × 1.0142). Lengths, charges and moments are r²SCAN's. A route is a chain of hops that carries O on without end, at least partly along the named direction, and its migration barrier is its highest point over that defect's lowest form. Each activation energy counts from the lowest state in its own cell, so where the boundary binds the mover it can have a higher one than the crystal and still carry more. An activation energy adds the cost of forming that defect from the lowest state of O in the same cell, with the host's atoms taken from or given to the perfect crystal. O was made to travel only as an interstitial.", "known_errors": "In random cases without a gap, a second search, twice as hard and on another potential, changed the easiest direction's value by 0.03 eV on average (2% of the mean value), and by over 0.1 eV in 4 of 32, and the other direction's by 0.02 eV on average (1% of the mean value), and by over 0.1 eV in 3 of 32. In tests, mostly of metals' grain boundaries, a new search in a cell of about twice the area changed the easiest direction's value by 0.15 eV on average (8% of the mean value), and by over 0.1 eV in 7 of 12, and the other direction's by 0.13 eV on average (6% of the mean value), and by over 0.1 eV in 3 of 11. One ordered boundary or interface at 0 K isn't a real one, which is more disordered and has many routes.", "lab_check": "This sort missed its lab check, of activation energies in metals. Differences between guests in one metal were off by 0.41 eV, or 148% of their measured size. Differences between metals' self-diffusion were off by 0.50 eV, or 54% of their measured size. Most guests' measurements are of the triple product, which includes segregation, and were compared with the route's top over the guest in the perfect crystal. The median of three of our higher-energy boundaries stood for a polycrystal. Each was taken in its easiest direction, though a real polycrystal needs the harder ones too.", "clean_boundary": {"method": "r²SCAN", "crystal": "fcc", "sigma": 9, "disorientation_deg": 38.94, "energy_J_m2": 1.258, "excess_volume_A": 0.16, "work_of_separation_J_m2": 4.35, "roomiest_hole_radius_A": 2.01, "roomiest_hole_radius_in_the_bulk_A": 1.9, "repeat_in_coincidence_cells": 1, "found_by": "A search of 1,774 trials on interatomic potentials, ranked by the learned PET-MAD, varied the grains' slide, the boundary's number of atoms and its repeat, at the crystal's composition. r²SCAN relaxed the lowest candidates, and this is the lowest of those that ended soundly, or the simplest that ties with it. Another form lies within 3% of its energy."}, "in_the_perfect_crystal": [{"defect": "O on a site", "searched": {"PET-MAD": {"starts": 5, "forms": 1}, "r²SCAN": {"forms": 1}}, "forms": [{"form": "A", "O": {"neighbours_A": {"Rh": [1.97, 1.97, 1.97]}, "next_atom_beyond_those_A": 2.9, "Voronoi_volume_A3": 12.9, "from_the_nearest_Rh_site_A": 1.05, "Bader_charge_e": -0.8}, "over_the_lowest_form_eV": {"r²SCAN": 0.0}}], "lowest_form_over_the_lowest_state_of_O_here_eV": {"r²SCAN": 0.28, "PBEsol": 0.25, "RPBE": 0.17}}, {"defect": "O as an interstitial", "searched": {"PET-MAD": {"starts": 23, "forms": 2, "paths": 8}, "r²SCAN": {"forms": 2, "paths": 1}}, "forms": [{"form": "A", "O": {"neighbours_A": {"Rh": [1.91, 1.91, 1.91, 1.91]}, "next_atom_beyond_those_A": 3.17, "Voronoi_volume_A3": 10.2, "Bader_charge_e": -0.87}, "over_the_lowest_form_eV": {"r²SCAN": 0.0}}, {"form": "B", "O": {"neighbours_A": {"Rh": [2.05, 2.05, 2.05, 2.05, 2.05, 2.05]}, "next_atom_beyond_those_A": 3.33, "Voronoi_volume_A3": 8.6, "Bader_charge_e": -0.92}, "over_the_lowest_form_eV": {"r²SCAN": 0.99}}], "lowest_form_over_the_lowest_state_of_O_here_eV": {"r²SCAN": 0.0, "PBEsol": 0.0, "RPBE": 0.0}, "main_hops": [{"hop": 1, "between_forms": ["A", "B"], "atoms_that_move_A": [["O", 1.64]], "O_at_the_top": {"neighbours_A": {"Rh": [1.88, 1.88, 1.88]}, "next_atom_beyond_those_A": 2.52, "Voronoi_volume_A3": 9.6, "Bader_charge_e": -0.89}, "top_over_its_two_ends_eV": {"r²SCAN": [1.53, 0.53]}, "top_over_the_lowest_form_eV": {"r²SCAN": 1.53}}], "lowest_route_in_any_direction": {"hops_in_a_repeat": 2, "repeat_A": 2.69, "highest_hop": 1, "migration_barrier_eV": {"r²SCAN": 1.53, "PBEsol": 1.48, "RPBE": 1.33}}}], "at_the_boundary": [{"defect": "O on a site", "searched": {"PET-MAD": {"starts": 26, "forms": 11}, "r²SCAN": {"forms": 5}}, "forms": [{"form": "A", "O": {"height_A": 0.75, "neighbours_A": {"Rh": [1.97, 1.98, 2.09, 2.14]}, "next_atom_beyond_those_A": 3.02, "Voronoi_volume_A3": 13.2, "from_the_nearest_Rh_site_A": 1.34, "Bader_charge_e": -0.86}, "over_the_lowest_form_eV": {"r²SCAN": 0.0}}, {"form": "B", "O": {"height_A": 1.52, "neighbours_A": {"Rh": [1.97, 1.98, 2.07, 2.25]}, "next_atom_beyond_those_A": 3.03, "Voronoi_volume_A3": 13.3, "from_the_nearest_Rh_site_A": 1.32, "Bader_charge_e": -0.85}, "over_the_lowest_form_eV": {"r²SCAN": 0.05}}, {"form": "C", "O": {"height_A": 2.95, "neighbours_A": {"Rh": [1.94, 1.96, 1.98]}, "next_atom_beyond_those_A": 2.99, "Voronoi_volume_A3": 14.5, "from_the_nearest_Rh_site_A": 1.33, "Bader_charge_e": -0.8}, "over_the_lowest_form_eV": {"r²SCAN": 0.06}}], "lowest_form_over_the_lowest_state_of_O_here_eV": {"r²SCAN": 0.8, "PBEsol": 0.87, "RPBE": 0.69}}, {"defect": "O as an interstitial", "searched": {"PET-MAD": {"starts": 84, "forms": 32, "paths": 303}, "r²SCAN": {"forms": 8, "paths": 8, "further_tops_looked_at": 4}}, "forms": [{"form": "A", "O": {"height_A": 3.08, "neighbours_A": {"Rh": [1.93, 1.94, 1.96, 1.97]}, "next_atom_beyond_those_A": 3.09, "Voronoi_volume_A3": 10.8, "Bader_charge_e": -0.86}, "over_the_lowest_form_eV": {"r²SCAN": 0.0}}, {"form": "B", "O": {"height_A": 3.56, "neighbours_A": {"Rh": [1.95, 2.07, 2.07, 2.09, 2.09]}, "next_atom_beyond_those_A": 2.81, "Voronoi_volume_A3": 9.9, "Bader_charge_e": -0.89}, "over_the_lowest_form_eV": {"r²SCAN": 0.76}}, {"form": "C", "O": {"height_A": 0.98, "neighbours_A": {"Rh": [1.96, 2.09, 2.09, 2.1, 2.1]}, "next_atom_beyond_those_A": 2.75, "Voronoi_volume_A3": 10.1, "Bader_charge_e": -0.89}, "over_the_lowest_form_eV": {"r²SCAN": 0.97}}, {"form": "D", "O": {"height_A": 0.61, "neighbours_A": {"Rh": [1.92, 1.92, 1.92, 1.93]}, "next_atom_beyond_those_A": 2.96, "Voronoi_volume_A3": 10.3, "Bader_charge_e": -0.87}, "over_the_lowest_form_eV": {"r²SCAN": 1.11}}, {"form": "E", "O": {"height_A": 1.31, "neighbours_A": {"Rh": [1.93, 2.02, 2.02, 2.03, 2.03]}, "next_atom_beyond_those_A": 2.83, "Voronoi_volume_A3": 9.3, "Bader_charge_e": -0.91}, "over_the_lowest_form_eV": {"r²SCAN": 1.39}}, {"form": "F", "O": {"height_A": 1.78, "neighbours_A": {"Rh": [1.95, 2.0, 2.0, 2.05, 2.05]}, "next_atom_beyond_those_A": 2.86, "Voronoi_volume_A3": 9.3, "Bader_charge_e": -0.9}, "over_the_lowest_form_eV": {"r²SCAN": 1.46}}, {"form": "G", "O": {"height_A": 1.94, "neighbours_A": {"Rh": [2.07, 2.08, 2.1, 2.11, 2.14, 2.14]}, "next_atom_beyond_those_A": 2.6, "Voronoi_volume_A3": 8.8, "Bader_charge_e": -0.92}, "over_the_lowest_form_eV": {"r²SCAN": 1.77}}], "lowest_form_over_the_lowest_state_of_O_here_eV": {"r²SCAN": 0.0, "PBEsol": 0.0, "RPBE": 0.0}, "main_hops": [{"hop": 1, "between_forms": ["A", "B"], "atoms_that_move_A": [["O", 1.43]], "O_at_the_top": {"height_A": 3.38, "neighbours_A": {"Rh": [1.91, 1.93, 1.94]}, "next_atom_beyond_those_A": 2.52, "Voronoi_volume_A3": 10.6, "Bader_charge_e": -0.88}, "top_over_its_two_ends_eV": {"r²SCAN": [1.03, 0.27]}, "top_over_the_lowest_form_eV": {"r²SCAN": 1.03}}, {"hop": 2, "between_forms": ["C", "E"], "atoms_that_move_A": [["O", 1.8]], "O_at_the_top": {"height_A": 1.2, "neighbours_A": {"Rh": [1.88, 1.89, 1.89]}, "next_atom_beyond_those_A": 2.56, "Voronoi_volume_A3": 10.9, "Bader_charge_e": -0.87}, "top_over_its_two_ends_eV": {"r²SCAN": [0.82, 0.4]}, "top_over_the_lowest_form_eV": {"r²SCAN": 1.79}}, {"hop": 3, "between_forms": ["D", "F"], "atoms_that_move_A": [["O", 1.3]], "O_at_the_top": {"height_A": 1.21, "neighbours_A": {"Rh": [1.9, 1.9, 1.91]}, "next_atom_beyond_those_A": 2.43, "Voronoi_volume_A3": 10.3, "Bader_charge_e": -0.89}, "top_over_its_two_ends_eV": {"r²SCAN": [0.69, 0.34]}, "top_over_the_lowest_form_eV": {"r²SCAN": 1.8}}, {"hop": 4, "between_forms": ["G", "E"], "atoms_that_move_A": [["O", 0.84]], "O_at_the_top": {"height_A": 1.76, "neighbours_A": {"Rh": [2.04, 2.05, 2.06, 2.07, 2.3, 2.31, 2.36]}, "next_atom_beyond_those_A": 2.85, "Voronoi_volume_A3": 8.9, "Bader_charge_e": -0.93}, "top_over_its_two_ends_eV": {"r²SCAN": [0.03, 0.41]}, "top_over_the_lowest_form_eV": {"r²SCAN": 1.8}}, {"hop": 5, "between_forms": ["F", "G"], "atoms_that_move_A": [["O", 0.97]], "O_at_the_top": {"height_A": 1.9, "neighbours_A": {"Rh": [2.02, 2.02, 2.06, 2.06, 2.35, 2.36, 2.41]}, "next_atom_beyond_those_A": 2.78, "Voronoi_volume_A3": 9.0, "Bader_charge_e": -0.91}, "top_over_its_two_ends_eV": {"r²SCAN": [0.42, 0.11]}, "top_over_the_lowest_form_eV": {"r²SCAN": 1.88}}], "lowest_route_along_[1-10]": {"hops_in_a_repeat": 2, "repeat_A": {"[1-10]": 2.69, "[22-1]": 0.0}, "highest_hop": 1, "migration_barrier_eV": {"r²SCAN": 1.03, "PBEsol": 1.0, "RPBE": 0.89}}, "lowest_route_along_[22-1]": {"hops_in_a_repeat": 12, "repeat_A": {"[1-10]": 2.69, "[22-1]": 11.4}, "highest_hop": 5, "migration_barrier_eV": {"r²SCAN": 1.88, "PBEsol": 1.72, "RPBE": 1.68}}}], "result": {"in the perfect crystal": {"carried_in_r²SCAN_by": "O as an interstitial", "activation_energy_eV": {"r²SCAN": 1.53, "PBEsol": 1.48, "RPBE": 1.33}}, "along [1-10]": {"carried_in_r²SCAN_by": "O as an interstitial", "activation_energy_eV": {"r²SCAN": 1.03, "PBEsol": 1.0, "RPBE": 0.89}}, "along [22-1]": {"carried_in_r²SCAN_by": "O as an interstitial", "activation_energy_eV": {"r²SCAN": 1.88, "PBEsol": 1.72, "RPBE": 1.68}}, "segregation_energy_eV_negative_if_bound": {"r²SCAN": -1.23, "PBEsol": -1.3, "RPBE": -1.13}, "easiest_top_over_the_lowest_state_in_the_perfect_crystal_eV": {"r²SCAN": -0.2, "PBEsol": -0.3, "RPBE": -0.24}, "easiest_direction_less_the_perfect_crystal_eV": {"r²SCAN": -0.49, "PBEsol": -0.48, "RPBE": -0.44}, "agreement": "The methods agree on the sign. In r²SCAN, PBEsol and RPBE the activation energy is lower along the boundary. They span 0.05 eV, or 10% of the largest.", "with_the_segregation_energy_counted": {"about": "That difference plus the segregation energy is the change in the activation energy of the flux of O, while it's dilute and in equilibrium with the perfect crystal. A strongly bound one soon fills its sites, and then gains less.", "easiest_direction_less_the_perfect_crystal_eV": {"r²SCAN": -1.73, "PBEsol": -1.78, "RPBE": -1.57}, "agreement": "The methods agree on the sign. In r²SCAN, PBEsol and RPBE that flux has a lower activation energy along the boundary. They span 0.21 eV, or 12% of the largest."}, "log10_rates": {"about": "The common logarithm of (kT/h) exp(−E/kT), per second, with that activation energy as E. The prefactor is assumed, and entropies and correlation are left out, so it may be off by a few powers of ten.", "at_100_C": {"easiest direction": {"r²SCAN": -1.0, "PBEsol": -0.6, "RPBE": 0.9, "spread": 1.9}, "perfect crystal": {"r²SCAN": -7.8, "PBEsol": -7.1, "RPBE": -5.1, "spread": 2.7}}, "at_400_C": {"easiest direction": {"r²SCAN": 5.4, "PBEsol": 5.7, "RPBE": 6.5, "spread": 1.1}, "perfect crystal": {"r²SCAN": 1.7, "PBEsol": 2.1, "RPBE": 3.2, "spread": 1.5}}}}, "structures": {"of": "O as an interstitial, at the boundary, relaxed in r²SCAN", "cell_A": [[10.7498, 0.0, 0.0], [5.3749, 11.4019, 0.0], [0.0, 0.0, 24.5042]], "boundary_at_z_A": 12.25, "symbols": "Rh Rh Rh Rh Rh Rh Rh Rh Rh Rh Rh Rh Rh Rh Rh Rh Rh Rh Rh Rh Rh Rh Rh Rh Rh Rh Rh Rh Rh Rh Rh Rh Rh Rh Rh Rh Rh Rh Rh Rh Rh Rh Rh Rh Rh Rh Rh Rh Rh Rh Rh Rh Rh Rh Rh Rh Rh Rh Rh Rh Rh Rh Rh Rh Rh Rh Rh Rh Rh Rh Rh Rh Rh Rh Rh Rh Rh Rh Rh Rh Rh Rh Rh Rh Rh Rh Rh Rh Rh Rh Rh Rh Rh Rh Rh Rh Rh Rh Rh Rh Rh Rh Rh Rh Rh Rh Rh Rh Rh Rh Rh Rh Rh Rh Rh Rh Rh Rh Rh Rh Rh Rh Rh Rh Rh Rh Rh Rh Rh Rh Rh Rh Rh Rh Rh Rh Rh Rh Rh Rh Rh Rh Rh Rh Rh Rh Rh Rh Rh Rh Rh Rh Rh Rh Rh Rh Rh Rh Rh Rh Rh Rh Rh Rh Rh Rh Rh Rh Rh Rh Rh Rh Rh Rh Rh Rh Rh Rh Rh Rh Rh Rh Rh Rh Rh Rh Rh Rh Rh Rh Rh Rh Rh Rh Rh Rh Rh Rh Rh Rh Rh Rh Rh Rh Rh Rh Rh Rh Rh Rh Rh Rh Rh Rh Rh Rh O", "lowest_form_A": [[0.67, 2.84, 0.06], [0.67, 10.68, 0.66], [0.67, 6.33, 1.08], [2.02, 1.38, 1.73], [0.67, 7.08, 22.78], [2.02, 0.63, 23.42], [2.02, 4.98, 23.85], [2.02, 8.54, 24.44], [3.36, 2.84, 0.06], [3.36, 10.68, 0.66], [3.36, 6.33, 1.08], [4.7, 1.38, 1.73], [3.36, 7.08, 22.78], [4.7, 0.63, 23.42], [4.7, 4.98, 23.85], [4.7, 8.54, 24.44], [6.05, 2.84, 0.06], [6.05, 10.68, 0.66], [6.05, 6.33, 1.08], [7.39, 1.38, 1.73], [6.05, 7.08, 22.78], [7.39, 0.63, 23.42], [7.39, 4.98, 23.85], [7.39, 8.54, 24.44], [8.73, 2.84, 0.06], [8.73, 10.68, 0.66], [8.73, 6.33, 1.08], [10.08, 1.38, 1.73], [8.73, 7.08, 22.78], [10.08, 0.63, 23.42], [10.08, 4.98, 23.85], [10.08, 8.54, 24.44], [2.01, 4.12, 2.22], [0.67, 8.62, 2.23], [0.67, 11.06, 3.19], [2.02, 6.62, 3.36], [0.67, 2.27, 3.84], [2.02, 9.17, 4.43], [0.67, 4.73, 4.64], [2.02, 0.38, 5.32], [0.67, 7.22, 5.61], [2.01, 2.86, 6.11], [0.67, 9.88, 6.61], [2.01, 5.33, 6.91], [0.67, 0.99, 7.58], [2.01, 7.94, 7.78], [0.67, 3.44, 8.4], [2.02, 10.49, 8.85], [0.67, 6.05, 9.05], [0.66, 8.49, 9.98], [2.02, 1.59, 10.0], [2.01, 4.33, 10.52], [0.67, 10.8, 11.14], [0.66, 6.44, 11.59], [0.67, 2.82, 12.16], [2.0, 8.61, 12.24], [2.02, 0.69, 12.92], [1.99, 5.0, 13.26], [0.67, 10.01, 13.99], [0.63, 7.28, 14.49], [2.01, 2.76, 14.48], [2.02, 0.33, 15.46], [0.68, 4.78, 15.61], [2.01, 9.14, 16.12], [0.68, 2.24, 16.69], [2.01, 6.67, 16.92], [0.67, 11.03, 17.59], [2.02, 4.17, 17.87], [0.67, 8.55, 18.39], [2.02, 1.54, 18.89], [0.67, 6.07, 19.18], [2.01, 10.43, 19.86], [0.67, 3.47, 20.06], [2.01, 7.97, 20.67], [0.67, 0.92, 21.13], [2.0, 5.36, 21.32], [2.02, 2.92, 22.27], [0.67, 9.82, 22.28], [4.7, 4.12, 2.22], [3.36, 8.62, 2.23], [3.36, 11.06, 3.19], [4.7, 6.62, 3.36], [3.36, 2.27, 3.84], [4.7, 9.17, 4.43], [3.36, 4.73, 4.64], [4.7, 0.38, 5.32], [3.36, 7.23, 5.61], [4.7, 2.86, 6.11], [3.36, 9.88, 6.61], [4.7, 5.32, 6.91], [3.36, 0.99, 7.58], [4.7, 7.94, 7.78], [3.36, 3.44, 8.39], [4.7, 10.49, 8.85], [3.36, 6.05, 9.03], [3.36, 8.49, 9.97], [4.7, 1.6, 9.99], [4.7, 4.33, 10.51], [3.36, 10.8, 11.14], [3.36, 6.43, 11.55], [3.36, 2.82, 12.16], [4.7, 8.61, 12.25], [4.7, 0.69, 12.92], [4.7, 5.0, 13.26], [3.35, 10.01, 13.98], [3.2, 7.2, 14.17], [4.7, 2.75, 14.48], [4.7, 0.32, 15.45], [3.35, 4.77, 15.6], [4.7, 9.3, 16.2], [3.36, 2.23, 16.69], [4.7, 6.57, 17.05], [3.35, 11.05, 17.61], [4.7, 4.14, 17.9], [3.34, 8.56, 18.41], [4.7, 1.52, 18.88], [3.35, 6.07, 19.21], [4.7, 10.43, 19.86], [3.36, 3.47, 20.07], [4.7, 7.97, 20.67], [3.36, 0.92, 21.13], [4.7, 5.36, 21.32], [4.7, 2.92, 22.27], [3.36, 9.83, 22.29], [7.39, 4.12, 2.22], [6.05, 8.62, 2.23], [6.05, 11.06, 3.19], [7.39, 6.62, 3.36], [6.05, 2.27, 3.84], [7.39, 9.17, 4.43], [6.05, 4.73, 4.64], [7.39, 0.38, 5.32], [6.05, 7.22, 5.61], [7.39, 2.86, 6.11], [6.05, 9.88, 6.61], [7.39, 5.33, 6.91], [6.05, 0.98, 7.58], [7.39, 7.94, 7.78], [6.05, 3.44, 8.39], [7.39, 10.49, 8.85], [6.05, 6.05, 9.03], [6.05, 8.49, 9.97], [7.39, 1.59, 10.0], [7.39, 4.33, 10.52], [6.05, 10.8, 11.14], [6.05, 6.43, 11.55], [6.05, 2.82, 12.16], [7.4, 8.61, 12.24], [7.39, 0.69, 12.91], [7.41, 5.0, 13.26], [6.05, 10.01, 13.98], [6.21, 7.2, 14.17], [7.39, 2.76, 14.48], [7.39, 0.33, 15.46], [6.06, 4.77, 15.6], [7.4, 9.13, 16.12], [6.04, 2.23, 16.69], [7.4, 6.67, 16.92], [6.06, 11.05, 17.61], [7.39, 4.17, 17.87], [6.07, 8.56, 18.41], [7.38, 1.54, 18.89], [6.06, 6.07, 19.21], [7.4, 10.43, 19.86], [6.04, 3.47, 20.07], [7.39, 7.97, 20.67], [6.05, 0.92, 21.13], [7.4, 5.36, 21.32], [7.39, 2.92, 22.27], [6.05, 9.83, 22.29], [10.08, 4.12, 2.22], [8.73, 8.62, 2.23], [8.73, 11.06, 3.19], [10.08, 6.62, 3.36], [8.73, 2.27, 3.84], [10.08, 9.17, 4.43], [8.74, 4.73, 4.64], [10.08, 0.38, 5.31], [8.74, 7.22, 5.61], [10.08, 2.86, 6.11], [8.73, 9.88, 6.61], [10.08, 5.33, 6.91], [8.73, 0.99, 7.58], [10.08, 7.94, 7.78], [8.74, 3.44, 8.4], [10.08, 10.49, 8.85], [8.74, 6.05, 9.05], [8.74, 8.49, 9.98], [10.08, 1.58, 9.99], [10.08, 4.33, 10.53], [8.74, 10.8, 11.14], [8.74, 6.44, 11.59], [8.74, 2.82, 12.16], [10.08, 8.59, 12.28], [10.08, 0.7, 12.92], [10.08, 5.06, 13.31], [8.73, 10.01, 13.99], [8.77, 7.28, 14.49], [10.08, 2.77, 14.48], [10.08, 0.36, 15.45], [8.73, 4.78, 15.61], [10.08, 9.13, 16.11], [8.73, 2.24, 16.69], [10.08, 6.67, 16.9], [8.74, 11.03, 17.59], [10.08, 4.18, 17.87], [8.74, 8.55, 18.39], [10.08, 1.54, 18.88], [8.74, 6.07, 19.18], [10.08, 10.42, 19.87], [8.73, 3.47, 20.06], [10.08, 7.97, 20.67], [8.73, 0.92, 21.13], [10.08, 5.36, 21.3], [10.08, 2.92, 22.26], [8.73, 9.82, 22.28], [4.7, 7.54, 15.34]], "top_of_the_easiest_route_A": [[0.67, 2.84, 0.06], [0.67, 10.68, 0.66], [0.67, 6.33, 1.08], [2.02, 1.38, 1.73], [0.67, 7.08, 22.78], [2.02, 0.63, 23.42], [2.02, 4.98, 23.85], [2.02, 8.54, 24.44], [3.36, 2.84, 0.06], [3.36, 10.68, 0.66], [3.36, 6.33, 1.08], [4.7, 1.38, 1.73], [3.36, 7.08, 22.78], [4.7, 0.63, 23.42], [4.7, 4.98, 23.85], [4.7, 8.54, 24.44], [6.05, 2.84, 0.06], [6.05, 10.68, 0.66], [6.05, 6.33, 1.08], [7.39, 1.38, 1.73], [6.05, 7.08, 22.78], [7.39, 0.63, 23.42], [7.39, 4.98, 23.85], [7.39, 8.54, 24.44], [8.73, 2.84, 0.06], [8.73, 10.68, 0.66], [8.73, 6.33, 1.08], [10.08, 1.38, 1.73], [8.73, 7.08, 22.78], [10.08, 0.63, 23.42], [10.08, 4.98, 23.85], [10.08, 8.54, 24.44], [2.01, 4.12, 2.21], [0.67, 8.62, 2.23], [0.67, 11.06, 3.19], [2.01, 6.62, 3.36], [0.67, 2.27, 3.83], [2.01, 9.16, 4.43], [0.67, 4.72, 4.63], [2.02, 0.38, 5.31], [0.67, 7.22, 5.6], [2.01, 2.85, 6.11], [0.67, 9.88, 6.61], [2.0, 5.32, 6.89], [0.67, 0.98, 7.58], [2.01, 7.94, 7.78], [0.67, 3.44, 8.39], [2.01, 10.49, 8.85], [0.67, 6.04, 9.04], [0.66, 8.49, 9.98], [2.01, 1.58, 9.99], [2.01, 4.31, 10.5], [0.67, 10.8, 11.14], [0.66, 6.44, 11.58], [0.66, 2.8, 12.15], [2.0, 8.62, 12.22], [2.01, 0.68, 12.92], [1.99, 4.95, 13.21], [0.68, 9.99, 14.0], [0.67, 7.3, 14.54], [2.01, 2.75, 14.48], [2.01, 0.32, 15.46], [0.68, 4.78, 15.6], [1.97, 9.18, 16.18], [0.68, 2.24, 16.69], [1.97, 6.66, 16.99], [0.66, 11.03, 17.6], [2.02, 4.17, 17.88], [0.65, 8.56, 18.42], [2.03, 1.55, 18.89], [0.66, 6.07, 19.19], [2.01, 10.44, 19.87], [0.67, 3.47, 20.06], [2.0, 7.97, 20.68], [0.67, 0.93, 21.13], [2.01, 5.36, 21.32], [2.02, 2.93, 22.27], [0.67, 9.83, 22.29], [4.7, 4.12, 2.21], [3.36, 8.62, 2.23], [3.36, 11.06, 3.19], [4.7, 6.62, 3.36], [3.36, 2.27, 3.84], [4.7, 9.16, 4.43], [3.36, 4.72, 4.63], [4.7, 0.38, 5.31], [3.36, 7.22, 5.6], [4.7, 2.85, 6.11], [3.36, 9.88, 6.6], [4.71, 5.32, 6.89], [3.36, 0.98, 7.58], [4.71, 7.94, 7.78], [3.36, 3.44, 8.38], [4.7, 10.49, 8.85], [3.36, 6.04, 8.98], [3.36, 8.48, 9.95], [4.7, 1.59, 9.99], [4.71, 4.32, 10.5], [3.36, 10.8, 11.13], [3.36, 6.39, 11.49], [3.36, 2.8, 12.14], [4.7, 8.61, 12.24], [4.7, 0.68, 12.92], [4.71, 4.98, 13.24], [3.35, 10.0, 13.98], [3.26, 7.1, 13.92], [4.7, 2.74, 14.48], [4.7, 0.32, 15.45], [3.34, 4.77, 15.59], [4.72, 9.29, 16.21], [3.36, 2.23, 16.69], [4.71, 6.59, 17.04], [3.35, 11.07, 17.62], [4.7, 4.15, 17.89], [3.34, 8.57, 18.45], [4.7, 1.52, 18.88], [3.35, 6.07, 19.23], [4.7, 10.44, 19.87], [3.36, 3.47, 20.08], [4.7, 7.97, 20.68], [3.36, 0.93, 21.14], [4.71, 5.36, 21.32], [4.7, 2.93, 22.27], [3.36, 9.83, 22.29], [7.39, 4.12, 2.21], [6.04, 8.62, 2.23], [6.04, 11.06, 3.19], [7.39, 6.62, 3.36], [6.05, 2.27, 3.84], [7.39, 9.16, 4.43], [6.05, 4.72, 4.63], [7.39, 0.38, 5.31], [6.05, 7.22, 5.61], [7.39, 2.85, 6.11], [6.05, 9.88, 6.61], [7.39, 5.32, 6.91], [6.04, 0.98, 7.58], [7.39, 7.94, 7.79], [6.05, 3.44, 8.39], [7.39, 10.48, 8.85], [6.05, 6.05, 9.03], [6.05, 8.48, 9.98], [7.39, 1.58, 9.99], [7.39, 4.33, 10.52], [6.04, 10.8, 11.14], [6.05, 6.43, 11.57], [6.05, 2.81, 12.15], [7.39, 8.58, 12.28], [7.39, 0.69, 12.91], [7.4, 5.04, 13.3], [6.04, 10.0, 13.98], [6.11, 7.22, 14.28], [7.39, 2.76, 14.48], [7.39, 0.34, 15.45], [6.04, 4.77, 15.59], [7.39, 9.13, 16.12], [6.04, 2.23, 16.69], [7.38, 6.67, 16.91], [6.06, 11.05, 17.61], [7.38, 4.18, 17.87], [6.07, 8.56, 18.43], [7.38, 1.54, 18.88], [6.05, 6.07, 19.2], [7.39, 10.44, 19.87], [6.05, 3.47, 20.06], [7.39, 7.96, 20.67], [6.04, 0.93, 21.13], [7.41, 5.35, 21.33], [7.39, 2.92, 22.26], [6.04, 9.83, 22.29], [10.07, 4.12, 2.21], [8.73, 8.62, 2.23], [8.73, 11.06, 3.19], [10.07, 6.62, 3.36], [8.73, 2.27, 3.83], [10.07, 9.16, 4.43], [8.73, 4.72, 4.64], [10.08, 0.38, 5.31], [8.73, 7.22, 5.61], [10.07, 2.85, 6.11], [8.73, 9.88, 6.61], [10.07, 5.32, 6.91], [8.73, 0.98, 7.58], [10.07, 7.93, 7.78], [8.73, 3.44, 8.4], [10.07, 10.49, 8.85], [8.73, 6.04, 9.04], [8.74, 8.49, 9.99], [10.07, 1.58, 9.99], [10.08, 4.33, 10.52], [8.73, 10.78, 11.15], [8.74, 6.43, 11.59], [8.73, 2.83, 12.16], [10.08, 8.58, 12.29], [10.07, 0.69, 12.92], [10.08, 5.07, 13.32], [8.73, 10.0, 13.99], [8.73, 7.27, 14.46], [10.08, 2.78, 14.48], [10.08, 0.36, 15.45], [8.73, 4.78, 15.61], [10.06, 9.13, 16.11], [8.73, 2.24, 16.69], [10.06, 6.67, 16.9], [8.73, 11.03, 17.59], [10.08, 4.18, 17.87], [8.73, 8.55, 18.39], [10.09, 1.54, 18.89], [8.73, 6.07, 19.18], [10.07, 10.43, 19.87], [8.73, 3.47, 20.06], [10.07, 7.97, 20.67], [8.73, 0.93, 21.14], [10.07, 5.36, 21.31], [10.08, 2.93, 22.26], [8.73, 9.82, 22.28], [3.9, 7.65, 15.63]]}, "run_times": ["search for forms and paths on the learned potential PET-MAD, 14 runs (108 to 217 atoms): 3 to 2,729 s each on 8 vCPUs (AMD EPYC, Intel Xeon).", "search for forms and paths on the learned potential PET-MAD (217 atoms): 4,542 s on 16 vCPUs (AMD EPYC).", "r²SCAN relaxations of forms, paths and saddles in the DFT code, 22 runs (216 to 217 atoms): 142 to 2,209 s each on 16 vCPUs (AMD EPYC, Intel Xeon).", "r²SCAN single point, with a search for lower electronic states, in the DFT code, 16 runs (216 to 217 atoms): 102 to 120 s each on one H100.", "PBEsol stresses of the perfect crystal, for its lattice, in the DFT code (1 atoms): 6 s on 16 vCPUs (AMD EPYC).", "PBEsol single point, with a search for lower electronic states, in the DFT code, 7 runs (108 to 217 atoms): 22 to 64 s each on one H100.", "RPBE stresses of the perfect crystal, for its lattice, in the DFT code (1 atoms): 5 s on 16 vCPUs (AMD EPYC).", "RPBE single point, with a search for lower electronic states, in the DFT code, 7 runs (108 to 217 atoms): 24 to 56 s each on one H100.", "r²SCAN relaxations of forms, paths and saddles in the DFT code, 4 runs (108 to 109 atoms): 280 to 502 s each on 8 vCPUs (AMD EPYC, AMD EPYC 9755, Intel Xeon).", "r²SCAN single point, with a search for lower electronic states, in the DFT code, 4 runs (108 to 109 atoms): 495 to 1,091 s each on 16 vCPUs (AMD EPYC, Intel Xeon, Intel Xeon 6975P-C).", "PBEsol single point, with a search for lower electronic states, in the DFT code, 3 runs (108 to 109 atoms): 155 to 272 s each on 16 vCPUs (AMD EPYC, Intel Xeon).", "RPBE single point, with a search for lower electronic states, in the DFT code, 3 runs (108 to 109 atoms): 250 to 737 s each on 16 vCPUs (AMD EPYC, AMD EPYC 9755, Intel Xeon).", "r²SCAN single point, with a search for lower electronic states, in the DFT code (108 atoms): 37 s on one H200."]}